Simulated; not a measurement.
{"series": "The cleavage of fcc crystals on (1 1 1), with Pt on their sites, 1 in 4 cells", "what_changes": "the crystal", "about": "These values are gathered from the members' own records, and the series may have further members that aren't given here. A pair of members is compared in the methods that have both. The methods disagree on it if two put it in opposite orders, each by more than any stated margin, and it's otherwise too close to tell if one is within that margin. Signs are counted likewise. A percentage is null where the mean size is within the margin. Agreement between methods doesn't show that they're right.", "quantities": [{"quantity": "the change in the relaxed work of separation, in eV for each guest", "methods_and_checks": ["The work of separation is the energy to part the crystal at a cut, per unit area, and so is the sum of the two new faces' energies. The rigid one moves the two sides apart with no atom relaxed, and the traction is its slope with the opening. The relaxed work's change for each guest is the guest's energy on the new face less that in the crystal, which is the segregation energy in Rice and Wang's theory of embrittlement. A negative one weakens the crystal. The number of guests is fixed, as in a fast fracture, and every cell is neutral. r²SCAN relaxed a member in VASP 6.6.1 (a patched build), and any other functional is a single point on its structures, strained to its own lattice but for HSE06 and r²SCAN+rVV10. On the cases calculated so far, the main method missed its check against published measurements, most of them taken from abstracts or at second hand: against solutes' measured enthalpies of segregation to elements' surfaces, the sign was right in 63 of 69. The size was off by 85% (0.33 eV) at the median of 30, and typically 1.7 times the measured one, and the order was right in 87% of the pairs whose measurements differ by over 30%."], "members": [{"member": "Al", "r2SCAN": -0.03, "PBEsol": 0.07, "RPBE": -0.02, "r2SCAN+rVV10": 0.03}, {"member": "Cu", "r2SCAN": -0.11, "PBEsol": -0.06, "RPBE": -0.04, "r2SCAN+rVV10": -0.08}, {"member": "Rh", "note": "From either of two starts, a single point for PBEsol's value kept under half the moments of the state that it repeats, so it may be another magnetic state's. From either of two starts, a single point for RPBE's value kept under half the moments of the state that it repeats, so it may be another magnetic state's. r²SCAN gave the host's atoms at the faces moments of up to 0.53 μB, though the crystal isn't a magnet. It tends to overstate metals' magnetism.", "r2SCAN": -0.37, "PBEsol": -0.37, "RPBE": -0.35, "r2SCAN+rVV10": -0.37}, {"member": "Ir", "r2SCAN": -0.59, "PBEsol": -0.56, "RPBE": -0.56, "r2SCAN+rVV10": -0.6}], "agreement": {"margin": 0.03, "all methods": {"on_each_member's_sign": {"agree": 3, "disagree": 0, "too_close_to_tell": 1}, "on_each_pair's_order": {"agree": 5, "disagree": 0, "too_close_to_tell": 1}}, "PBEsol against r2SCAN": {"on_each_member's_sign": {"agree": 3, "disagree": 0, "too_close_to_tell": 1}, "on_each_pair's_order": {"agree": 6, "disagree": 0}, "mean_difference": 0.045, "mean_absolute_difference_as_percent_of_the_mean_size": 16.4, "mean_absolute_difference_in_changes_between_members_as_percent_of_their_mean_size": 16.5}, "RPBE against r2SCAN": {"on_each_member's_sign": {"agree": 3, "disagree": 0, "too_close_to_tell": 1}, "on_each_pair's_order": {"agree": 5, "disagree": 0, "too_close_to_tell": 1}, "mean_difference": 0.0325, "mean_absolute_difference_as_percent_of_the_mean_size": 11.8, "mean_absolute_difference_in_changes_between_members_as_percent_of_their_mean_size": 9.8}, "r2SCAN+rVV10 against r2SCAN": {"on_each_member's_sign": {"agree": 3, "disagree": 0, "too_close_to_tell": 1}, "on_each_pair's_order": {"agree": 6, "disagree": 0}, "mean_difference": 0.02, "mean_absolute_difference_as_percent_of_the_mean_size": 9.1, "mean_absolute_difference_in_changes_between_members_as_percent_of_their_mean_size": 12.4}}}, {"quantity": "the change in the peak of the rigid traction, in per cent", "methods_and_checks": ["The work of separation is the energy to part the crystal at a cut, per unit area, and so is the sum of the two new faces' energies. The rigid one moves the two sides apart with no atom relaxed, and the traction is its slope with the opening. The relaxed work's change for each guest is the guest's energy on the new face less that in the crystal, which is the segregation energy in Rice and Wang's theory of embrittlement. A negative one weakens the crystal. The number of guests is fixed, as in a fast fracture, and every cell is neutral. r²SCAN relaxed a member in VASP 6.6.1 (a patched build), and any other functional is a single point on its structures, strained to its own lattice but for HSE06 and r²SCAN+rVV10. On the cases calculated so far, the main method missed its check against published measurements, most of them taken from abstracts or at second hand: against solutes' measured enthalpies of segregation to elements' surfaces, the sign was right in 63 of 69. The size was off by 85% (0.33 eV) at the median of 30, and typically 1.7 times the measured one, and the order was right in 87% of the pairs whose measurements differ by over 30%."], "members": [{"member": "Al", "r2SCAN": 10.0, "PBEsol": 15.3, "RPBE": 12.0, "r2SCAN+rVV10": 10.7}, {"member": "Cu", "r2SCAN": 0.4, "PBEsol": 2.7, "RPBE": 4.5, "r2SCAN+rVV10": 0.8}, {"member": "Rh", "note": "From either of two starts, a single point for PBEsol's value kept under half the moments of the state that it repeats, so it may be another magnetic state's. From either of two starts, a single point for RPBE's value kept under half the moments of the state that it repeats, so it may be another magnetic state's. r²SCAN gave the host's atoms at the faces moments of up to 0.53 μB, though the crystal isn't a magnet. It tends to overstate metals' magnetism.", "r2SCAN": -3.8, "PBEsol": -3.4, "RPBE": -3.7, "r2SCAN+rVV10": -3.4}, {"member": "Ir", "r2SCAN": -7.4, "PBEsol": -6.2, "RPBE": -7.5, "r2SCAN+rVV10": -6.9}], "agreement": {"margin": 1.0, "all methods": {"on_each_member's_sign": {"agree": 3, "disagree": 0, "too_close_to_tell": 1}, "on_each_pair's_order": {"agree": 6, "disagree": 0}}, "PBEsol against r2SCAN": {"on_each_member's_sign": {"agree": 3, "disagree": 0, "too_close_to_tell": 1}, "on_each_pair's_order": {"agree": 6, "disagree": 0}, "mean_difference": 2.3, "mean_absolute_difference_as_percent_of_the_mean_size": 42.6, "mean_absolute_difference_in_changes_between_members_as_percent_of_their_mean_size": 28.0}, "RPBE against r2SCAN": {"on_each_member's_sign": {"agree": 3, "disagree": 0, "too_close_to_tell": 1}, "on_each_pair's_order": {"agree": 6, "disagree": 0}, "mean_difference": 1.52, "mean_absolute_difference_as_percent_of_the_mean_size": 29.2, "mean_absolute_difference_in_changes_between_members_as_percent_of_their_mean_size": 25.7}, "r2SCAN+rVV10 against r2SCAN": {"on_each_member's_sign": {"agree": 3, "disagree": 0, "too_close_to_tell": 1}, "on_each_pair's_order": {"agree": 6, "disagree": 0}, "mean_difference": 0.5, "mean_absolute_difference_as_percent_of_the_mean_size": 9.3, "mean_absolute_difference_in_changes_between_members_as_percent_of_their_mean_size": 1.8}}}]}